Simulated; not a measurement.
{"formula": "Fr2U3S6", "space_group": "C2/m", "property": "plasma frequency and Fermi velocity", "method": {"name": "r²SCAN+rVV10", "program": "The DFT code and BoltzTraP2 26.3.1", "known_error": "In our tests on 28 metals, its plasma frequencies missed the measured ones by 13% in the median and were mostly too high, most of all in the magnets Fe and FeSn, at 1.7 and 2.6 times the measured."}, "notes": ["BoltzTraP2 interpolated the bands from 3342 irreducible k-points. The sums over the Fermi surface are at 300 K, without spin–orbit coupling. The plasma frequency is Drude's, unscreened. All electrons are taken to have one mean free path λ, which isn't calculated. Correlations that make electrons heavier are left out.", "In reality an actinide's 5f bands are much changed by spin–orbit coupling and by correlation, which are left out, so these figures are only a rough guide wherever those bands reach the Fermi level.", "These are the figures of the magnetic order that is given, and can change much with that order.", "The remaining notes are on the crystal's structure and ground state.", "Nearly all the compounds of Fr from which the hull is built are copies of like elements' compounds, so a missing competing phase is likelier than usual.", "A partly filled 5f shell has several states in r²SCAN, and a calculation can end in one that is up to 0.1 eV per atom above the lowest, with another gap and another ranking of the magnetic orders. In our tests, r²SCAN's volumes for metals with moments on uranium ran from 4% too small to 7% too large.", "DFT can miss strong correlation in the 5f bands of uranium, so the real states at the Fermi level may be quite different.", "r²SCAN+rVV10 can give a metal moments that are too large, or that the real one lacks, and can choose the wrong order."], "caution": "Some of these results are doubtful; see the notes after them.", "values": {"plasma_frequency_eV": 1.2, "rms_fermi_velocity_1e5_m_per_s": 2.35, "resistivity_times_mean_free_path_1e-16_ohm_m2": 81.9, "lowest_plasma_frequency_eV": 0.04, "highest_plasma_frequency_eV": 1.48, "resistivity_times_mean_free_path_along_best_axis_1e-16_ohm_m2": 54.3, "resistivity_times_mean_free_path_along_worst_axis_1e-16_ohm_m2": null, "spin_polarisation_of_current_percent": 100}, "structure": {"cell": {"a": 7.116, "b": 12.324, "c": 8.655, "beta": 105.87}, "sites": [["Fr", "4g", 0, 0.1668, 0], ["U", "2c", 0, 0, 0.5], ["U", "4h", 0, 0.334, 0.5], ["S", "4i", 0.2737, 0, 0.3236], ["S", "8j", 0.2247, 0.1672, 0.6759]], "relaxed_in": "r²SCAN+rVV10", "starting_structure": "a guess, made by putting other elements into another crystal's structure, with its cell estimated from like compounds, by learned potentials and a fit to DFT's volumes"}, "ground_state": {"method": "r²SCAN+rVV10", "program": "dft", "energy_above_hull_meV_per_atom": 0, "magnetic_order": "ferromagnetic", "kind_of_order_is_decided_in_this_method": false}, "notes_on_the_results": {"notes": ["The plasma frequency is 1.48 eV along b, 1.47 along a and 0.04 normal to the ab plane, with a root mean square of 1.20.", "The resistivity times λ is 54.3 × 10⁻¹⁶ Ω m² along b, 55.0 along a and 70000 normal to the ab plane, with a harmonic mean of 81.9. A product of over 999 isn't given as a value, since it is only rough, and the k-mesh's noise can make it far too low.", "The mean plasma frequency is 1.20 eV for the majority spin and 0.00 eV for the minority spin, which add in squares. In these sums the two spins have 0.33 and 0.00 states per eV and atom. With one relaxation time, the current's spin polarisation is 100%, in favour of the majority spin.", "A plasma frequency under 0.2 eV may be mostly the k-mesh's noise.", "The remaining notes are on the crystal's structure and ground state.", "The ground state's moments on uranium are the spins alone, without the orbital moments that spin–orbit coupling brings. The real moments on uranium, and their order, may be quite different, and in many such metals they vanish.", "The magnetic order is undecided, since the lowest states are too close to rank with confidence.", "Spin–orbit coupling takes the ground state's density of states at the Fermi level from 0.34 to 0.45 per eV per atom."]}, "run_times": {"this_property": ["r²SCAN+rVV10 single point with band energies, 14 runs (11 atoms, 294 k-points, spin-polarised): from 1.7 min (bands at 320 k-points) to 7.0 min (bands at 604 k-points) on 16 vCPUs, summing to 47 min.", "BoltzTraP2, band interpolation and Boltzmann transport, 4 runs (11 atoms, 7 bands): from 3 s (63 irreducible k-points) to 10 s (1,208 irreducible k-points) on 4 vCPUs (AMD EPYC), summing to 20 s.", "BoltzTraP2, band interpolation and Boltzmann transport (11 atoms, 7 bands, 3,342 irreducible k-points): 25 s on 32 vCPUs (AMD EPYC).", "Together these used 13 vCPU-hours."]}}